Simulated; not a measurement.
{"property": "segregation of a dopant, solute or vacancy to a planar fault", "host": "GaSb", "host_structure": "zinc-blende", "fault": "intrinsic stacking fault on (1 1 1)", "guest": "Mn on a site of Ga, at a charge of −1", "series": ["Guests on sites of Ga at the intrinsic stacking fault on (1 1 1) in zinc-blende GaSb"], "definition": "A segregation energy is that of the cell with the guest at a site, less that with it at the reference, 13.7 Å from the fault's middle. A negative one means that the fault binds the guest. The cell has a uniform background of opposite charge, and no free carriers. The record is for this charge alone, which needn't be the stable one. The fault is polar: in r²SCAN an electron's potential energy steps by −0.018 eV across it, as the height rises towards the cation face. So a negative guest lies 0.018 eV higher anywhere below the fault, until free carriers screen the step. Its energies are shifted to count from the crystal on the other side, with the repeated cell's own field taken out. Every method takes r²SCAN's step, so they agree more than they otherwise would.", "method": "r²SCAN, with plane waves and PAW, in a fixed periodic cell of 192 sites, in which the faults lie 28 Å apart and the guest 15.0 Å from its images. The learned potential PET-MAD, which knows no charge, relaxed 20 starts, with the guest or its neighbours pushed off each site. r²SCAN relaxed every atom, from each ideal site, shaken and without symmetry. The plane waves faded out smoothly about a cutoff of 480 eV, with Gaussian smearing of 0.01 eV, and energies are taken to zero width. The k-mesh was 2×2×1, shifted off Γ. The DFT code's search for lower electronic states ran on each final structure, and included magnetic ones. HSE06 and PBEsol repeated the main sites as single points on r²SCAN's structures, at 360 and 360 eV. The structures were scaled by 0.997 for PBEsol, which brings the pure host to that functional's own volume. There is no spin–orbit coupling, and no vibration or temperature. Neighbours are listed out to 3.24 Å, or to 1.22 times the nearest one's distance if that is more.", "known_errors": "No segregation energy has been checked against a measurement. Wider or longer cells moved ten guests' energies by 0.003 eV (3%) on average, and at most by 0.019. A search with about three times the starts, and harder shakes, changed one of 32 cases drawn at random by over 0.01 eV: an interstitial H, by 0.08. None of those guests had a lone pair.", "segregation_energy_on_the_site_nearest_the_fault's_middle_eV": {"r2SCAN": -0.014, "HSE06": -0.018, "PBEsol": -0.01}, "agreement": "A method is within 0.01 of zero, so the sign is unsure. They span 0.008, or 57% of their mean size.", "sites": [{"height_ang": 0.45, "segregation_energy_eV": {"r2SCAN": -0.014, "HSE06": -0.018, "PBEsol": -0.01}, "r2SCAN": {"without_the_guest": {"stacking": "hexagonal", "neighbours_ang": "3 Sb at 2.658, 1 Sb at 2.669", "bader_charge_e": 0.38}, "neighbours_ang": "3 Sb at 2.686, 1 Sb at 2.690", "move_off_the_site_ang": 0.0, "bader_charge_e": 0.77, "moment_muB": 4.42, "gap_on_a_mesh_that_misses_the_band_edges_eV": 0.86}}, {"height_ang": -3.12, "segregation_energy_eV": {"r2SCAN": -0.005, "HSE06": -0.006, "PBEsol": -0.003}, "r2SCAN": {"without_the_guest": {"stacking": "hexagonal", "neighbours_ang": "3 Sb at 2.656, 1 Sb at 2.670", "bader_charge_e": 0.38}, "neighbours_ang": "4 Sb at 2.681", "move_off_the_site_ang": 0.01, "bader_charge_e": 0.76, "moment_muB": 4.42, "gap_on_a_mesh_that_misses_the_band_edges_eV": 0.89}}, {"height_ang": 4.0, "segregation_energy_eV": {"r2SCAN": 0.001}, "r2SCAN": {"without_the_guest": {"stacking": "cubic", "neighbours_ang": "4 Sb at 2.656", "bader_charge_e": 0.38}, "neighbours_ang": "4 Sb at 2.681", "move_off_the_site_ang": 0.01, "bader_charge_e": 0.77, "moment_muB": 4.42, "gap_on_a_mesh_that_misses_the_band_edges_eV": 0.9}}, {"height_ang": 11.08, "segregation_energy_eV": {"r2SCAN": 0.0}, "r2SCAN": {"without_the_guest": {"stacking": "cubic", "neighbours_ang": "4 Sb at 2.655", "bader_charge_e": 0.38}, "neighbours_ang": "4 Sb at 2.678", "move_off_the_site_ang": 0.0, "bader_charge_e": 0.76, "moment_muB": 4.41, "gap_on_a_mesh_that_misses_the_band_edges_eV": 0.96}}, {"height_ang": -13.74, "role": "the reference", "stands_at_eV": 0.018, "r2SCAN": {"without_the_guest": {"stacking": "cubic", "neighbours_ang": "4 Sb at 2.655", "bader_charge_e": 0.38}, "neighbours_ang": "4 Sb at 2.677", "move_off_the_site_ang": 0.0, "bader_charge_e": 0.76, "moment_muB": 4.41, "gap_on_a_mesh_that_misses_the_band_edges_eV": 0.97}}], "clean_fault_r2SCAN": {"energy_mJ_per_m2": 48.8, "expansion_along_the_normal_ang": 0.031, "volume_for_each_site_ang3": 28.86}, "perfect_crystal_r2SCAN": {"space_group": "F-43m (216)", "unstrained_cell_to_which_the_indices_refer": {"a_ang": 6.132, "b_ang": 6.132, "c_ang": 6.132, "alpha": 90.0, "beta": 90.0, "gamma": 90.0}, "bulk_modulus_at_fixed_shape_and_sites_GPa": 54, "unstrained_gap_eV": 0.42}, "structures_r2SCAN": {"about": "The atoms are those nearest the guest, in Å from it, with z along the fault's normal.", "cell_ang": [[13.009, -7.511, 0.0], [0.0, 15.021, 0.0], [0.0, 0.0, 28.356]], "at_a_height_of_0.45_ang": ["Mn 0.000 0.000 0.000", "Sb -2.188 -1.263 -0.907", "Sb 0.000 2.528 -0.907", "Sb 2.189 -1.264 -0.907", "Sb 0.002 0.001 2.690", "Ga 2.143 3.775 -0.027", "Ga 4.341 -0.031 -0.027", "Ga -2.198 -3.744 -0.027", "Ga 2.197 -3.744 -0.027", "Ga -4.342 -0.032 -0.027", "Ga -2.144 3.775 -0.027", "Ga -2.147 -1.239 3.573", "Ga 0.002 2.483 3.573", "Ga 2.151 -1.240 3.573", "Ga -2.188 -1.263 -3.551", "Ga 2.190 -1.263 -3.551", "Ga 0.001 2.529 -3.551", "Sb 0.001 0.001 -4.421"], "at_the_reference": ["Mn 0.000 0.000 0.000", "Sb 2.185 1.262 -0.892", "Sb -0.001 -2.523 -0.893", "Sb -2.185 1.262 -0.893", "Sb 0.000 0.001 2.679", "Ga -2.149 -1.240 3.557", "Ga 2.149 -1.240 3.557", "Ga 0.000 2.483 3.556", "Ga 2.145 -3.772 -0.022", "Ga 2.193 1.267 -3.524", "Ga 2.194 3.745 -0.022", "Ga 4.340 0.029 -0.022", "Ga -2.146 -3.772 -0.022", "Ga 0.000 -2.532 -3.524", "Ga -4.340 0.029 -0.022", "Ga -2.194 1.267 -3.524", "Ga -2.195 3.745 -0.022"]}, "run_times": ["r²SCAN relaxation of the perfect crystal, in the DFT code (2 atoms): 9 s on 8 vCPUs (AMD EPYC).", "r²SCAN relaxation of a fault, with single points of it and of the perfect crystal, in the DFT code, 2 runs (16 to 28 atoms): 70 to 165 s each on 16 vCPUs (AMD EPYC).", "a search of a guest's sites and forms on the learned potential PET-MAD (192 atoms): 110 s on 16 vCPUs (AMD EPYC).", "r²SCAN runs of the wide cell without a guest, in the DFT code, 2 runs (192 atoms): 51 to 234 s each on 16 vCPUs (AMD EPYC).", "r²SCAN relaxation and single point of a guest at one site, in the DFT code, 5 runs (192 atoms): 1,318 to 2,459 s each on 16 vCPUs (AMD EPYC, Intel Xeon, Intel Xeon 6975P-C).", "HSE06 single points on r²SCAN's structures, in the DFT code (192 atoms): 184 s on one H100.", "PBEsol search for the perfect crystal's volume, in the DFT code (2 atoms): 5 s on 8 vCPUs (AMD EPYC).", "PBEsol single points on r²SCAN's structures, in the DFT code, 3 runs (192 atoms): 496 to 713 s each on 16 vCPUs (AMD EPYC 9755, Intel Xeon 6975P-C)."]}